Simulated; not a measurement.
{"series": "The (42-61) twin boundary in WC type crystals", "what_changes": "the crystal", "about": "These values are gathered from the members' own records, and the series may have further members that aren't given here. A pair of members is compared in the methods that have both. The methods disagree on it if two put it in opposite orders, each by more than any stated margin, and it's otherwise too close to tell if one is within that margin. Signs are counted likewise. A percentage is null where the mean size is within the margin. Agreement between methods doesn't show that they're right.", "quantities": [{"quantity": "the boundary's energy, in J/m²", "methods_and_checks": ["DFT at 0 K in the DFT code, on the lowest form that a search with potentials found, but for any that was set aside. r²SCAN relaxed it, and PBEsol and RPBE are single points, scaled to their own bulk volumes. The boundary has the crystal's own composition. The parted faces keep the boundary's repeat, with no larger reconstruction, and may keep part of the boundary. A larger repeat or a further search may find a weaker cut. Our energies of conducting compounds' boundaries have no lab check, as we found no usable measurement."], "members": [{"member": "MoP", "r²SCAN": 1.818, "PBEsol": 1.857, "RPBE": 1.629}, {"member": "TaN", "r²SCAN": 2.992, "PBEsol": 3.004, "RPBE": 2.572}, {"member": "WC", "note": "Few or none of the search's random starts led straight to this form, so a lower one may well exist.", "r²SCAN": 4.102, "PBEsol": 4.175, "RPBE": 3.764}], "agreement": {"margin": 0.02, "all methods": {"on_each_member's_sign": {"agree": 3, "disagree": 0}, "on_each_pair's_order": {"agree": 3, "disagree": 0}}, "PBEsol against r²SCAN": {"on_each_member's_sign": {"agree": 3, "disagree": 0}, "on_each_pair's_order": {"agree": 3, "disagree": 0}, "mean_difference": 0.0413, "mean_absolute_difference_as_percent_of_the_mean_size": 1.4, "mean_absolute_difference_in_changes_between_members_as_percent_of_their_mean_size": 2.7}, "RPBE against r²SCAN": {"on_each_member's_sign": {"agree": 3, "disagree": 0}, "on_each_pair's_order": {"agree": 3, "disagree": 0}, "mean_difference": -0.316, "mean_absolute_difference_as_percent_of_the_mean_size": 10.6, "mean_absolute_difference_in_changes_between_members_as_percent_of_their_mean_size": 10.1}}}, {"quantity": "the work of separation, in J/m²", "methods_and_checks": ["DFT at 0 K in the DFT code, on the lowest form that a search with potentials found, but for any that was set aside. r²SCAN relaxed it, and PBEsol and RPBE are single points, scaled to their own bulk volumes. The boundary has the crystal's own composition. The parted faces keep the boundary's repeat, with no larger reconstruction, and may keep part of the boundary. A larger repeat or a further search may find a weaker cut. Our energies of conducting compounds' boundaries have no lab check, as we found no usable measurement."], "members": [{"member": "MoP", "r²SCAN": 3.2, "PBEsol": 3.57, "RPBE": 2.66}, {"member": "TaN", "r²SCAN": 3.63, "PBEsol": 3.8, "RPBE": 2.93}, {"member": "WC", "note": "Few or none of the search's random starts led straight to this form, so a lower one may well exist.", "r²SCAN": 4.19, "PBEsol": 4.4, "RPBE": 3.47}], "agreement": {"margin": 0.04, "all methods": {"on_each_member's_sign": {"agree": 3, "disagree": 0}, "on_each_pair's_order": {"agree": 3, "disagree": 0}}, "PBEsol against r²SCAN": {"on_each_member's_sign": {"agree": 3, "disagree": 0}, "on_each_pair's_order": {"agree": 3, "disagree": 0}, "mean_difference": 0.25, "mean_absolute_difference_as_percent_of_the_mean_size": 6.8, "mean_absolute_difference_in_changes_between_members_as_percent_of_their_mean_size": 20.2}, "RPBE against r²SCAN": {"on_each_member's_sign": {"agree": 3, "disagree": 0}, "on_each_pair's_order": {"agree": 3, "disagree": 0}, "mean_difference": -0.653, "mean_absolute_difference_as_percent_of_the_mean_size": 17.8, "mean_absolute_difference_in_changes_between_members_as_percent_of_their_mean_size": 18.2}}}, {"quantity": "the excess volume, in Å³/Å²", "methods_and_checks": ["DFT at 0 K in the DFT code, on the lowest form that a search with potentials found, but for any that was set aside. r²SCAN relaxed it, and PBEsol and RPBE are single points, scaled to their own bulk volumes. The boundary has the crystal's own composition. The parted faces keep the boundary's repeat, with no larger reconstruction, and may keep part of the boundary. A larger repeat or a further search may find a weaker cut. Our energies of conducting compounds' boundaries have no lab check, as we found no usable measurement."], "members": [{"member": "MoP", "r²SCAN": 0.3}, {"member": "TaN", "r²SCAN": 0.43}, {"member": "WC", "note": "Few or none of the search's random starts led straight to this form, so a lower one may well exist.", "r²SCAN": 0.36}]}]}